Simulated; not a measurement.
{"material": "Im-3m Ta(110) on P-4m2 AlGaAs₂(100) [zincblende (110)]", "family": "metals on semiconductors and insulators", "design": {"substrate": "AlGaAs2", "film": "Ta", "fit": 1}, "method": "One abrupt interface between two stoichiometric slabs in vacuum, at 0 K, with the film strained to the substrate. Indices are on the axes of each space group's standard setting. Each crystal was relaxed beforehand in r²SCAN+rVV10 in VASP. The learned potential PET-MAD ranked its faces and endings, and with D3 chose the arrangement, and but for magnetic metals and some other magnets set the film's thinning and inner displacements and each slab's far face, which DFT holds as they are. r²SCAN+rVV10 in our DFT code (PAW, 480 eV, dipole correction) relaxed up to 6 Å on each side of the interface, and the same atoms of each slab alone, for up to three pairs of endings. The values are those of the pair with the highest work of separation less the cost of its two cuts, which is the potential's less what the bare slabs gain in DFT. Band edges are those of the unstrained bulk crystals in HSE06, plus any spin–orbit shift from r²SCAN in VASP, lined up by the atoms' potentials in each slab's middle, and followed to the interface along any field there.", "check_against_measurements": {"summary": "The barriers were compared with published measurements on 249 pairs, whatever face was measured and with a pair's two barriers related by its measured gap, and were 0.45 eV off for electrons and 0.53 for holes (root mean square), with the largest misses on wide gaps. Their differences between two substrates under one metal beat predicting none, though for electrons only narrowly without the gaps of over 5 eV, but those between two metals on one substrate didn't: they were 0.44 eV off against 0.38, though 70% of those measured at 0.2 eV or more had the right sign. The works were compared with those of 62 pairs, mostly from liquid drops on ceramics or glass and then raised by 28% (the median by which the solid metals' calculated surface energies exceed their liquids' measured surface tensions), and were 0.76 J/m² too high on average, most of all on nitrides, SiC and diamond, and their differences were worse than predicting none (1.04 against 0.54 J/m²). The dipole is unchecked. Where two metals' barriers were calculated to differ by 0.65 eV or more, the measured difference was typically a third of that, so a ranking of metals is the calculation's, and may not hold in real contacts. The 25 electron barriers that were calculated at 0.6 eV or less, with 1.5 eV or more for holes, were 0.5 eV too low on average. About a fifth of the library was added after this comparison: most of its magnets, ordered alloys and semimetals, every crystal of over 24 atoms, and those with Pr, Nd or a noble gas. Eleven electron barriers with those metals, seven of them Cr's, were then 0.77 eV off, or 0.43 without Cr on BN, which was 2.2 eV too low. Three more were stopped unfinished.", "properties": {"electron barrier": {"bar": "missed, with an error in a change of substrate of 0.63 eV, against a bar of 0.40 and 1.31 for predicting no change", "least_change_taken_as_resolved": "0.65 eV"}, "hole barrier": {"bar": "missed, with an error in a change of substrate of 0.80 eV, against a bar of 0.40 and 1.71 for predicting no change", "least_change_taken_as_resolved": "0.8 eV"}}, "failed": {"a barrier's change between two metals on one substrate": "an error of 0.44 eV, against a bar of 0.40 and 0.38 for predicting no change", "work of separation": "an error in a change of 1.04 J/m², against a bar of 0.45 and 0.54 for predicting no change"}}, "known_limit": "Against measurements of liquid metals on crystals with a gap, this method's works of separation did worse than predicting no change. They are those of ideal, clean faces, and can be many times the measured ones, above all on diamond, SiC and nitrides.", "warnings": ["Under this face, AlGaAs₂'s ordered cell has planes with unlike shares of Ga and Al, where a random alloy's are alike. So its bare levels and the values belong to this ordering and ending, and needn't be the alloy's.", "AlGaAs₂ is a small ordered cell, which stands for a crystal whose mixed atoms are usually disordered. Its gap and band edges may differ from a random one's by a few tenths of an eV.", "Nothing tests how far the two crystals would react in time, or whether this interface could be grown. Other faces, endings or oxygen contents can give very different values."], "caution": "Some of these results are doubtful; see the notes after them.", "substrate": {"formula": "AlGaAs2", "space_group": "P-4m2", "lattice_lengths_A": [3.996, 3.996, 5.672], "face": "(100)", "cells_in_the_ending": 1, "outer_planes_before_relaxing": "GaAs, AlAs at 2.0 Å", "on_the_relaxed_bare_face": "each element's outermost atom lies at a depth of 0.0 Å for As, 0.7 Å for Ga and 2.1 Å for Al", "hse06_gap_eV": 1.75, "r2scan_rvv10_gap_without_spin_orbit_coupling_eV": 1.46, "spin_orbit_coupling_included": true, "bare_ionisation_energy_eV": 5.52, "bare_electron_affinity_eV": 3.77}, "film": {"formula": "Ta", "space_group": "Im-3m", "lattice_lengths_A": [3.294, 3.294, 3.294], "face": "(110)", "cells_in_the_ending": 1, "outer_planes_before_relaxing": "Ta, Ta at 2.3 Å", "note": "The lattice lengths are the unstrained crystal's, and the bare levels the strained film's.", "bare_work_function_eV": 4.98}, "fit": "6 cells of Ta(110) on 2 of AlGaAs₂(100), with [1-1-1] along [001], in 45.3 Å² and 78 atoms; the film is strained by −0.6% and −0.9% in the plane and +0.9% along its normal", "values": {"electron_barrier_eV": 0.53, "hole_barrier_eV": 1.22, "work_of_separation_J_per_m2": 2.73, "shortest_distance_across_A": 2.48, "interface_dipole_eV": 0.67}, "standard_errors": {"work_of_separation_J_per_m2": 0.04, "electron_barrier_eV": 0.11, "hole_barrier_eV": 0.11, "interface_dipole_eV": 0.06, "shortest_distance_across_A": 0.06}, "definitions": {"electron_barrier_eV": "The substrate's conduction edge less the Fermi level.", "hole_barrier_eV": "The Fermi level less the substrate's valence edge.", "work_of_separation_J_per_m2": "The energy to part the interface into two relaxed slabs, with the film still strained.", "shortest_distance_across_A": "The shortest distance between an atom of the substrate and one of the film.", "interface_dipole_eV": "How far joining raises the film's levels against the substrate's, from where a common vacuum level puts them.", "standard_errors": "Rough allowances for tied endings, a field in a slab, charge in r²SCAN's bands or a semimetal's gap on the k-mesh. They aren't statistical, and leave out the method's own error."}, "search": ["the learned potential PET-MAD, with D3's dispersion, relaxed 32 placings of 2 pairs of endings, and has a work of separation of 2.61 J/m² for this one", "AlGaAs₂ ends, before relaxing and in one cell of its face, in GaAs, AlAs at 2.0 Å", "AlGaAs₂'s indices are on its ordered cell's axes, and its (100) is the (110) face of its parent zincblende"], "other_endings": ["in the same DFT with AlGaAs₂ ending in AlAs, GaAs at 2.0 Å, which ranks 0.08 J/m² behind: electron barrier 0.75 eV, hole barrier 1.00 eV, dipole +0.56 eV and work of separation 2.65 J/m², with a bare ionisation energy of 5.41 eV for AlGaAs₂ and Ta–Al nearest across (its joined cell's furthest atom, of Al, moved 1.05 Å)", "another pair of endings ties with the first, in this ranking or in the potential's alone, so its values could have come first"], "bonding": "shortest distance across 2.48 Å (Ta–As, the film's atom first); contacts within 1.17 times their covalent radii and 0.7 Å of both atoms' shortest: Ta–As 15.4 per nm² at 2.48–2.90 Å, Ta–Ga 11.0 per nm² at 2.57–2.86 Å", "structure": {"cell_A": [[0.0, 5.672, 0.0], [-7.992, 0.0, 0.0], [0.0, 0.0, 48.0]], "symbols": "Al As Ga As Al As Ga As Al As Ga As Al As Ga As Al As Ga As Al As Ga As Al As Ga As Al As Ga As Al As Ga As Al As Ga As Al As Ga As Al As Ga As Ta Ta Ta Ta Ta Ta Ta Ta Ta Ta Ta Ta Ta Ta Ta Ta Ta Ta Ta Ta Ta Ta Ta Ta Ta Ta Ta Ta Ta Ta", "substrate_atoms": 48, "positions_from_the_learned_potential_A": [[-2.01, 2.43, 7.78], [-4.0, 1.24, 7.12], [-4.0, 0.02, 9.27], [-2.0, 4.26, 9.36], [-2.0, 2.83, 11.36], [-4.0, 1.4, 11.34], [-4.0, 0.0, 13.35], [-2.0, 4.25, 13.35], [-2.0, 2.84, 15.34], [-4.0, 1.42, 15.34], [-4.0, 0.0, 17.34], [-2.0, 4.25, 17.34], [-2.0, 2.84, 19.34], [-4.0, 1.42, 19.34], [-4.0, 0.0, 21.34], [-2.0, 4.25, 21.34], [-2.0, 2.84, 23.34], [-4.0, 1.42, 23.34], [-4.0, 5.67, 25.3], [-2.01, 4.28, 25.3], [-1.92, 2.93, 27.28], [-3.92, 1.48, 27.25], [-3.48, 0.52, 29.4], [-1.47, 4.08, 29.46], [-6.0, 2.43, 7.78], [-0.01, 1.24, 7.12], [-0.0, 0.02, 9.27], [-6.0, 4.26, 9.36], [-6.0, 2.83, 11.36], [-0.0, 1.4, 11.34], [0.0, 0.0, 13.35], [-5.99, 4.25, 13.35], [-5.99, 2.84, 15.34], [0.0, 1.42, 15.34], [0.0, 0.0, 17.34], [-5.99, 4.25, 17.34], [-5.99, 2.84, 19.34], [0.0, 1.42, 19.34], [0.0, 0.0, 21.34], [-5.99, 4.25, 21.34], [-5.99, 2.84, 23.34], [0.0, 1.42, 23.34], [-0.0, 5.61, 25.26], [-5.98, 4.23, 25.42], [-6.02, 2.7, 27.36], [-0.06, 1.39, 27.2], [-0.61, 0.79, 29.48], [-6.17, 2.97, 29.78], [-7.56, 1.91, 40.88], [-0.9, 0.97, 38.65], [-7.56, 1.91, 36.27], [-0.92, 0.96, 33.94], [-7.58, 1.86, 31.65], [-2.23, 2.86, 40.88], [-3.56, 1.91, 38.65], [-2.23, 2.86, 36.27], [-3.57, 1.92, 33.92], [-2.24, 2.78, 31.56], [-4.9, 3.8, 40.88], [-6.23, 2.86, 38.65], [-4.9, 3.8, 36.27], [-6.22, 2.87, 33.91], [-4.81, 3.94, 31.66], [-7.56, 4.75, 40.88], [-0.9, 3.8, 38.65], [-7.56, 4.75, 36.27], [-0.89, 3.8, 33.86], [-7.55, 4.7, 31.48], [-2.23, 0.02, 40.88], [-3.56, 4.75, 38.65], [-2.23, 0.02, 36.27], [-3.55, 4.76, 33.96], [-2.27, 5.65, 31.59], [-4.9, 0.97, 40.88], [-6.23, 0.02, 38.65], [-4.9, 0.97, 36.27], [-6.24, 0.03, 33.89], [-4.9, 1.09, 31.62]], "relaxed_positions_A": [[-2.01, 2.43, 7.78], [-4.0, 1.24, 7.12], [-4.0, 0.02, 9.27], [-2.0, 4.26, 9.36], [-2.0, 2.83, 11.36], [-4.0, 1.4, 11.34], [-4.0, 0.0, 13.35], [-2.0, 4.25, 13.35], [-2.0, 2.84, 15.34], [-4.0, 1.42, 15.34], [-4.0, 0.0, 17.34], [-2.0, 4.25, 17.34], [-2.0, 2.84, 19.34], [-4.0, 1.42, 19.34], [-4.0, 0.0, 21.34], [-2.0, 4.25, 21.34], [-2.0, 2.84, 23.34], [-4.0, 1.42, 23.34], [-4.0, 5.67, 25.32], [-2.01, 4.27, 25.3], [-1.91, 2.92, 27.31], [-3.92, 1.5, 27.24], [-3.5, 0.62, 29.43], [-1.31, 3.97, 29.55], [-6.0, 2.43, 7.78], [-0.01, 1.24, 7.12], [0.0, 0.02, 9.27], [-6.0, 4.26, 9.36], [-6.0, 2.83, 11.36], [-0.0, 1.4, 11.34], [0.0, 0.0, 13.35], [-5.99, 4.25, 13.35], [-5.99, 2.84, 15.34], [0.0, 1.42, 15.34], [0.0, 0.0, 17.34], [-5.99, 4.25, 17.34], [-5.99, 2.84, 19.34], [0.0, 1.42, 19.34], [0.0, 0.0, 21.34], [-5.99, 4.25, 21.34], [-5.99, 2.84, 23.34], [0.0, 1.42, 23.34], [-0.01, 5.62, 25.28], [-5.99, 4.23, 25.41], [-6.03, 2.71, 27.38], [-0.05, 1.37, 27.22], [-0.66, 0.73, 29.48], [-6.1, 3.01, 29.8], [-7.55, 1.94, 40.9], [-0.89, 0.99, 38.67], [-7.55, 1.94, 36.29], [-0.91, 1.0, 33.96], [-7.61, 1.93, 31.61], [-2.23, 2.88, 40.9], [-3.56, 1.94, 38.67], [-2.22, 2.88, 36.29], [-3.57, 1.95, 33.98], [-2.27, 2.8, 31.62], [-4.89, 3.83, 40.9], [-6.22, 2.88, 38.67], [-4.89, 3.83, 36.29], [-6.24, 2.91, 33.98], [-4.8, 3.98, 31.68], [-7.55, 4.77, 40.9], [-0.89, 3.83, 38.67], [-7.55, 4.77, 36.29], [-0.89, 3.83, 33.94], [-7.52, 4.79, 31.56], [-2.23, 0.04, 40.9], [-3.56, 4.77, 38.67], [-2.22, 0.05, 36.29], [-3.55, 4.78, 33.99], [-2.27, 5.67, 31.6], [-4.89, 0.99, 40.9], [-6.22, 0.05, 38.67], [-4.89, 0.99, 36.29], [-6.23, 0.07, 33.96], [-4.94, 1.12, 31.66]], "largest_force_eV_per_A": 0.064}, "notes_on_the_results": {"warnings": ["The joined cell has rearranged, moving an atom of As in AlGaAs₂ by 1.3 Å, and another search could end elsewhere.", "The crystals have begun to react or mix, and the values include that. These atoms have lost at least half of their shortest bonds to their own crystal, and are bonded to the other: 1 Ga of AlGaAs₂ (from As to Ta) and 1 As of AlGaAs₂ (from Ga to Ta)."]}, "run_times": ["structure search with the learned potential PET-MAD and D3 (78 atoms): 135 s on 16 vCPUs (AMD EPYC).", "r²SCAN+rVV10 potentials and edges of a bulk crystal in our DFT code (4 atoms): 7 s on 16 vCPUs (Intel Xeon).", "HSE06 band edges of a bulk crystal in our DFT code (4 atoms): 9 s on 16 vCPUs (AMD EPYC).", "r²SCAN+rVV10 relaxation of a slab in our DFT code, 5 runs (30 to 78 atoms): 48 to 253 s each on 16 vCPUs (AMD EPYC, Intel Xeon).", "r²SCAN+rVV10 single point of a slab in our DFT code, 5 runs (30 to 78 atoms): 36 to 522 s each on 16 vCPUs (AMD EPYC, Intel Xeon)."]}